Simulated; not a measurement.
{"formula": "Pd12Au6Sb", "space_group": "R-3", "property": "plasma frequency and Fermi velocity", "method": {"name": "r²SCAN", "program": "The DFT code and BoltzTraP2 26.3.1", "known_error": "In our tests on 28 metals, its plasma frequencies missed the measured ones by 13% in the median and were mostly too high, most of all in the magnets Fe and FeSn, at 1.7 and 2.6 times the measured."}, "notes": ["BoltzTraP2 interpolated the bands from 8143 irreducible k-points. The sums over the Fermi surface are at 300 K, without spin–orbit coupling. The plasma frequency is Drude's, unscreened. All electrons are taken to have one mean free path λ, which isn't calculated. Correlations that make electrons heavier are left out."], "structure": {"cell": {"a": 12.294, "c": 6.939}, "sites": [["Pd", "18f", 0.0179, 0.1393, 0.6683], ["Pd", "18f", 0.072, 0.5619, 0.6662], ["Au", "18f", 0.034, 0.2792, 0.3347], ["Sb", "3a", 0, 0, 0]], "relaxed_in": "r²SCAN", "starting_structure": "a guess, made by putting other elements into another crystal's structure, and relaxing or resizing it with learned potentials"}, "values": {"plasma_frequency_eV": 3.97, "rms_fermi_velocity_1e5_m_per_s": 4.06, "resistivity_times_mean_free_path_1e-16_ohm_m2": 14.6, "lowest_plasma_frequency_eV": 3.7, "highest_plasma_frequency_eV": 4.48, "resistivity_times_mean_free_path_along_best_axis_1e-16_ohm_m2": 11.8, "resistivity_times_mean_free_path_along_worst_axis_1e-16_ohm_m2": 16.6}, "ground_state": {"method": "r²SCAN", "program": "dft", "energy_above_hull_meV_per_atom": 2, "magnetic_order": "none"}, "notes_on_the_results": {"notes": ["The plasma frequency is 3.70 eV in the ab plane and 4.48 along c, with a root mean square of 3.97. On their own k-mesh, these sums have 0.58 states per eV and atom at the Fermi level.", "The resistivity times λ is 16.6 × 10⁻¹⁶ Ω m² in the ab plane and 11.8 along c, with a harmonic mean of 14.6."]}, "run_times": {"this_property": ["r²SCAN single point with band energies, 30 runs (19 atoms, 175 k-points): from 16 s (bands at 50 k-points) to 2.6 min (bands at 543 k-points) on 16 vCPUs, summing to 32 min.", "BoltzTraP2, band interpolation and Boltzmann transport, 5 runs (19 atoms, 12 bands): from 4 s (50 irreducible k-points) to 51 s (2,754 irreducible k-points) on 4 vCPUs, summing to 78 s.", "BoltzTraP2, band interpolation and Boltzmann transport (19 atoms, 12 bands, 8,143 irreducible k-points): 3.7 min on 32 vCPUs (AMD EPYC).", "Together these used 11 vCPU-hours."]}}